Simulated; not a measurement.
{"series": "Pairs of In on a site of Sn with a defect on a site of Sn in rutile SnO2, at the charge +1", "what_changes": "the partner", "about": "These values are gathered from the members' own records, and the series may have further members that aren't given here. A pair of members is compared in the methods that have both. The methods disagree on it if two put it in opposite orders, each by more than any stated margin, and it's otherwise too close to tell if one is within that margin. Signs are counted likewise. A percentage is null where the mean size is within the margin. Agreement between methods doesn't show that they're right.", "quantities": [{"quantity": "the relaxation volume with the Fermi level tied to the conduction band's edge, in Å³", "methods_and_checks": ["Plane-wave PAW DFT, from supercells' stresses, with each method on its own lattice. Against measurements, and as a share of their mean size, HSE06 missed the volumes of 12 dopants in Si, Ge, GaAs and diamond by 20% on average, the pressure shifts of 16 levels in Si, Ge, GaAs and InP by 19%, and the traceless dipoles of 6 defects in Si and diamond by 26%, with every clear sign right. Most of those levels' shifts are largely the band's own. No other host was checked, and so no oxide or nitride."], "members": [{"member": "Nb on a site of Sn", "HSE06": 11.8, "DD-r²SCAN": 11.9, "HSEsol": 11.3}, {"member": "Sb on a site of Sn", "HSE06": 11.1, "DD-r²SCAN": 10.8, "HSEsol": 10.6}], "agreement": {"margin": 0.7, "all methods": {"on_each_member's_sign": {"agree": 2, "disagree": 0}, "on_each_pair's_order": {"agree": 0, "disagree": 0, "too_close_to_tell": 1}}, "DD-r²SCAN against HSE06": {"on_each_member's_sign": {"agree": 2, "disagree": 0}, "on_each_pair's_order": {"agree": 0, "disagree": 0, "too_close_to_tell": 1}, "mean_difference": -0.1, "mean_absolute_difference_as_percent_of_the_mean_size": 1.7, "mean_absolute_difference_in_changes_between_members_as_percent_of_their_mean_size": 57.1}, "HSEsol against HSE06": {"on_each_member's_sign": {"agree": 2, "disagree": 0}, "on_each_pair's_order": {"agree": 0, "disagree": 0, "too_close_to_tell": 1}, "mean_difference": -0.5, "mean_absolute_difference_as_percent_of_the_mean_size": 4.4, "mean_absolute_difference_in_changes_between_members_as_percent_of_their_mean_size": 0.0}}}]}